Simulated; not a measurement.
{"property": "local vibrational modes of a defect", "host": "3C-SiC", "formula": "SiC", "defect": "an interstitial N", "symbol": "N_i", "charge": "0", "space_group_of_the_host": "F-43m", "series": ["Local modes of an interstitial atom in 3C-SiC", "Local modes of N_i in 3C-SiC, by charge", "Local modes of N_i(0) across hosts"], "method": "Every value is calculated by DFT, and not measured, in the plane-wave PAW program VASP 6.6.1, and is in the meta-GGA r²SCAN unless it's under another method's name. The cell has 90 sites, on the lattice of r²SCAN in our DFT code, with one mean-value k-point, a cutoff of 500 eV and the PAW files C_GW_new, N_GW_new and Si. Each run began with a rough one in PBEsol. The form and spin that it starts from were the lowest at this charge in HSE06, in a search of many sites, shapes and spins in our DFT code, in which this charge is stable for some Fermi levels. That leaves out states whose carrier spreads into the host's bands. Such a search misses a lower form in about 4% of cases. r²SCAN relaxed that start, and moved the light atom (N#1) by ±0.02 Å along three axes. The other force constants began as the perfect supercell's in r²SCAN, with guessed springs for new bonds. Those that a local mode needs were then calculated, by further moves along it, until at least 95% of it lay along calculated moves. That analysis is by our own code. To compare methods, the screened hybrid HSE06 and the GGAs PBEsol and RPBE were each set to relax the defect in that cell, and to move it there along the highest of those modes, up to three (only the highest of a degenerate set), allowing for a small change in their shape. All keep that one lattice. Each method's own would change its values. There is no dispersion term, spin–orbit coupling, temperature or zero-point expansion of the lattice.", "lab_check": "For modes of heavier atoms, r²SCAN passed a check against 45 measured lines in semiconductors, with none in an oxide. It found no mode for one. Its harmonic values of the rest were 2.0% off on average and 9% at worst, and its changes between defects in one host were 8% off, with the right sign in 269 of the 270 that were over 3%. HSE06 was about 2% off, and PBEsol and RPBE 3 to 4% too low. Over both H and heavier atoms, 45 isotope shifts were 4.6% off. Most of the measured lines were read in abstracts, reviews and tables, and no mode in a gap of the host's bands was among them.", "known_error": "In 95 defects in oxides, nitrides and other crystals with wide gaps, a cell of about twice this size changed local modes by 0.5% on average and 2.6% at most, but for one that relaxed otherwise. A 2×2×2 k-mesh changed those of about 120 defects by 0.2% on average and 3% at most. Harder PAW files at 950 eV changed 115 defects' modes by 0.5% on average and 7% at most. Moving every atom changed three defects' by at most 0.2%. A mode near a band's edge can count as local in one cell and not in another, and one can be missed if it's weakly localised, above all in a gap, or if it lies mostly on a displaced neighbour. Under 1,000 cm⁻¹ HSE06's values, which come from its forces, are now and then rough. ", "definitions": "A local mode here lies outside the perfect crystal's phonon bands (over 1% above their top, or in a gap and 2.5% clear of them), and has at least 30% of its kinetic energy on the light atoms and their neighbours. The defect's other atoms may have modes of their own, which are given apart, and only where they were calculated and lie over 2% above the bands. The point group is that of the atoms within about 3 Å of the defect, to 0.05 Å. Modes that it makes degenerate are given as one, at their mean, since the cell's shape and its k-points can split them, and can lower the point group too. Wavenumbers are harmonic unless they're called anharmonic, and are for each element's commonest isotope. Whether a mode shows in infrared absorption or Raman scattering isn't calculated. A light atom's force constants and own wavenumbers are with every other atom held, along its three principal axes, and aren't lines of a spectrum. Its quartiles are those of the wavenumbers among which its kinetic energy along that axis is shared once all atoms move. Inside the host's bands these are rough, since they rest mostly on the perfect crystal's force constants, and are no sharp lines. A small v is a vacancy.", "structure_in_r²SCAN": {"shape": "One N lies 0.76 Å from a 4-fold site of C, with 1 C at 1.39 Å and 2 Si at 1.69 Å. Of the host's other atoms, these have drawn apart: Si–C from 1.89 to 2.53 Å and C–Si from 1.89 to 2.50 Å.", "point_group": "C2v", "atoms_Å": {"N#1": "0.000 0.000 0.000", "C#2": "0.011 -1.388 -0.014", "Si#3": "-1.132 0.555 1.127", "Si#4": "1.133 0.545 -1.135", "C#5": "-2.116 -0.735 2.115", "Si#6": "1.175 -2.066 1.154", "C#7": "2.120 -0.749 -2.125", "Si#8": "-1.158 -2.070 -1.174"}, "largest_force_left_eV/Å": 0.009}, "electrons_in_r²SCAN": {"net_spin_μB": 1, "moments_in_the_atoms'_spheres_μB": {"N#1": 0.06, "C#2": 0.42}, "least_gap_within_one_spin_at_the_k_point_eV": 1.59, "energies_of_other_net_spins_above_it_unrelaxed_eV": {"3 μB": 1.8}}, "top_of_the_host's_phonon_bands_in_r²SCAN": "965 cm⁻¹, from the force constants of a perfect cell of 216 sites. Those lack the long-range field of the longest longitudinal optical waves, which may lie higher, or in a gap. Without that field a gap among the optical bands can also close, and a mode in it then isn't listed.", "local_modes": [{"r²SCAN_wavenumber_cm⁻¹": 1314, "degeneracy": 1, "lies": "36% above the host's phonon bands", "motion": "It mainly stretches C#2–N#1.", "shares_of_its_kinetic_energy": {"C#2": 0.53, "N#1": 0.46}, "moves_for_a_longest_of_1": {"N#1": "-0.02 0.86 0.02", "C#2": "0.01 -1.00 -0.01"}, "changes_of_bonds_with_those_moves": {"N#1–C#2": 1.86, "N#1–Si#3": -0.34, "N#1–Si#4": -0.25}, "direction_of_N#1's_move": "2° from a ⟨100⟩ direction", "isotopes_in_r²SCAN": [{"change": "¹⁵N in place of ¹⁴N at N#1", "wavenumber_cm⁻¹": 1294, "shift_cm⁻¹": -20.0}, {"change": "¹³C in place of ¹²C at C#2", "wavenumber_cm⁻¹": 1288, "shift_cm⁻¹": -26.9}], "by_method_cm⁻¹": {"r²SCAN": 1314, "HSE06": 1348, "PBEsol": 1306, "RPBE": 1295}, "methods'_range_as_%_of_their_mean": 4.1}, {"r²SCAN_wavenumber_cm⁻¹": 1050, "degeneracy": 1, "lies": "9% above the host's phonon bands", "motion": "It's mostly a motion of other atoms, with under a tenth of its kinetic energy on N#1.", "shares_of_its_kinetic_energy": {"C#2": 0.74, "Si#8": 0.1, "Si#6": 0.1}, "moves_for_a_longest_of_1": {"N#1": "0.08 0.00 -0.12", "C#2": "-0.71 0.00 -0.71", "Si#6": "0.17 -0.06 0.17", "Si#8": "0.17 0.07 0.17"}, "changes_of_bonds_with_those_moves": {"N#1–Si#3": 0.17, "N#1–Si#4": -0.17}, "isotopes_in_r²SCAN": [{"change": "¹³C in place of ¹²C at C#2", "wavenumber_cm⁻¹": 1018, "shift_cm⁻¹": -31.6}], "by_method_cm⁻¹": {"r²SCAN": 1050, "HSE06": 1053, "PBEsol": 1021, "RPBE": 1031}, "methods'_range_as_%_of_their_mean": 3.1}, {"r²SCAN_wavenumber_cm⁻¹": 1036, "degeneracy": 1, "lies": "7% above the host's phonon bands", "shares_of_its_kinetic_energy": {"N#1": 0.72, "Si#3": 0.1, "Si#4": 0.09, "C#2": 0.02}, "moves_for_a_longest_of_1": {"N#1": "-0.71 -0.02 0.70", "C#2": "-0.15 0.03 -0.08", "Si#3": "0.18 -0.07 -0.18", "Si#4": "0.17 0.07 -0.17"}, "changes_of_bonds_with_those_moves": {"N#1–Si#3": -1.2, "N#1–Si#4": 1.21}, "direction_of_N#1's_move": "1° from a ⟨110⟩ direction", "isotopes_in_r²SCAN": [{"change": "¹⁵N in place of ¹⁴N at N#1", "wavenumber_cm⁻¹": 1011, "shift_cm⁻¹": -25.3}], "by_method_cm⁻¹": {"r²SCAN": 1036, "HSE06": 1039, "PBEsol": 1010, "RPBE": 1016}, "methods'_range_as_%_of_their_mean": 2.9}, {"r²SCAN_wavenumber_cm⁻¹": 672, "degeneracy": 1, "lies": "in the gap between the host's phonon bands, from 644 to 743 cm⁻¹", "shares_of_its_kinetic_energy": {"Si#4": 0.14, "Si#3": 0.14, "N#1": 0.14, "C#2": 0.11, "C#5": 0.08, "C#7": 0.07, "Si#6": 0.06, "Si#8": 0.06}, "moves_for_a_longest_of_1": {"N#1": "-0.02 -1.00 0.02", "C#2": "0.03 -0.97 -0.03", "Si#3": "-0.44 0.31 0.47", "Si#4": "0.46 0.29 -0.46", "C#5": "-0.55 0.22 0.55", "Si#6": "-0.29 0.25 -0.27", "C#7": "0.50 0.20 -0.51", "Si#8": "0.28 0.23 0.28"}, "changes_of_bonds_with_those_moves": {"N#1–Si#3": 1.01, "N#1–Si#4": 1.06}, "isotopes_in_r²SCAN": [{"change": "¹⁵N in place of ¹⁴N at N#1", "wavenumber_cm⁻¹": 669, "shift_cm⁻¹": -3.2}]}], "light_atoms_in_r²SCAN": [{"atom": "N#1", "neighbours_Å": {"C#2": 1.388, "Si#3": 1.691, "Si#4": 1.694}, "principal_axes": [{"axis": "-0.11 0.99 0.11", "force_constant_eV/Å²": 48.3, "own_wavenumber_cm⁻¹": 969, "quartiles_cm⁻¹": [440, 740, 1310]}, {"axis": "0.70 0.16 -0.70", "force_constant_eV/Å²": 43.2, "own_wavenumber_cm⁻¹": 916, "quartiles_cm⁻¹": [870, 1040, 1040]}, {"axis": "-0.71 0.00 -0.71", "force_constant_eV/Å²": 4.28, "own_wavenumber_cm⁻¹": 288, "quartiles_cm⁻¹": [190, 190, 320]}]}], "bonds_by_method_Å": {"N#1–C#2": {"r²SCAN": 1.388, "HSE06": 1.383, "PBEsol": 1.385, "RPBE": 1.391}}, "host_crystal": {"primitive_cell_Å": ["2.1783 -2.1783 0.0000", "-2.1783 0.0000 -2.1783", "2.1783 2.1783 0.0000"], "supercell_matrices": {"90 sites": [[1, 2, 4], [-1, 3, 1], [-4, -3, -2]]}}, "run_times": ["r²SCAN relaxation, force constants and local modes, in VASP, in the small cell (91 atoms): 1,507 s on 16 vCPUs (AMD EPYC).", "HSE06 relaxation and displacements, in VASP, in the small cell (91 atoms): 1,599 s on 32 vCPUs (Intel Xeon).", "PBEsol relaxation and displacements, in VASP, in the small cell (91 atoms): 515 s on 16 vCPUs (AMD EPYC).", "RPBE relaxation and displacements, in VASP, in the small cell (91 atoms): 1,102 s on 16 vCPUs (Intel Xeon).", "r²SCAN single point at another spin, in VASP, in the small cell (91 atoms): 115 s on 16 vCPUs (AMD EPYC)."]}